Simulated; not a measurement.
{"series": "Adsorption of HNMe2 on H-ended Ge", "what_changes": "the face", "about": "These values are gathered from the members' own records, and the series may have further members that aren't given here. A pair of members is compared in the methods that have both. The methods disagree on it if two put it in opposite orders, each by more than any stated margin, and it's otherwise too close to tell if one is within that margin. Signs are counted likewise. A percentage is null where the mean size is within the margin. Agreement between methods doesn't show that they're right.", "quantities": [{"quantity": "adsorption energy, in eV", "methods_and_checks": ["Plane-wave PAW DFT, with one adsorbate in a periodic slab's cell. A learned potential proposed the poses, r²SCAN+rVV10 relaxed the best, and the other functionals took its lowest structure, which they relaxed again on metals and left as it was elsewhere, so another form may be lower in them. Each value is for the lowest structure found in which the adsorbate stays whole, counted from the clean slab and the free adsorbate, and is negative for binding. A member that reacted in every start, or in effect in its lowest structure, is missing. Reactions weren't searched for and no barrier was calculated, so a member with no remark on a lower product may be only metastable too. Members can also differ in their cell, as each one's coverage shows, and unlike surfaces in their slab's thickness and in how fully they're ended."], "members": [{"member": "Ge(100)-(2×1), with one H on each dimer atom", "note": "0.8 per nm²; no bond to the surface; its class is unchecked against measurements", "r²SCAN+rVV10": -0.31, "rev-vdW-DF2": -0.28, "RPBE-D3": -0.29, "HSE06-D3": -0.34, "ωB97M-V": -0.36}, {"member": "Ge(110), with one H on each top Ge atom", "note": "0.7 per nm²; no bond to the surface; its class is unchecked against measurements", "r²SCAN+rVV10": -0.32, "rev-vdW-DF2": -0.31, "RPBE-D3": -0.3, "HSE06-D3": -0.34, "ωB97M-V": -0.36}, {"member": "Ge(111), with one H on each top Ge atom", "note": "0.8 per nm²; no bond to the surface; its class is unchecked against measurements", "r²SCAN+rVV10": -0.28, "rev-vdW-DF2": -0.26, "RPBE-D3": -0.26, "HSE06-D3": -0.32, "ωB97M-V": -0.33}], "agreement": {"margin": 0.05, "all methods": {"on_each_member's_sign": {"agree": 3, "disagree": 0}, "on_each_pair's_order": {"agree": 0, "disagree": 0, "too_close_to_tell": 3}}, "rev-vdW-DF2 against r²SCAN+rVV10": {"on_each_member's_sign": {"agree": 3, "disagree": 0}, "on_each_pair's_order": {"agree": 0, "disagree": 0, "too_close_to_tell": 3}, "mean_difference": 0.02, "mean_absolute_difference_as_percent_of_the_mean_size": 6.6, "mean_absolute_difference_in_changes_between_members_as_percent_of_their_mean_size": null}, "RPBE-D3 against r²SCAN+rVV10": {"on_each_member's_sign": {"agree": 3, "disagree": 0}, "on_each_pair's_order": {"agree": 0, "disagree": 0, "too_close_to_tell": 3}, "mean_difference": 0.02, "mean_absolute_difference_as_percent_of_the_mean_size": 6.6, "mean_absolute_difference_in_changes_between_members_as_percent_of_their_mean_size": null}, "HSE06-D3 against r²SCAN+rVV10": {"on_each_member's_sign": {"agree": 3, "disagree": 0}, "on_each_pair's_order": {"agree": 0, "disagree": 0, "too_close_to_tell": 3}, "mean_difference": -0.03, "mean_absolute_difference_as_percent_of_the_mean_size": 9.9, "mean_absolute_difference_in_changes_between_members_as_percent_of_their_mean_size": null}, "ωB97M-V against r²SCAN+rVV10": {"on_each_member's_sign": {"agree": 3, "disagree": 0}, "on_each_pair's_order": {"agree": 0, "disagree": 0, "too_close_to_tell": 3}, "mean_difference": -0.0467, "mean_absolute_difference_as_percent_of_the_mean_size": 15.4, "mean_absolute_difference_in_changes_between_members_as_percent_of_their_mean_size": null}}}]}